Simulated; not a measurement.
{"material": "P4/nmm CuMnAs(100) on P2/c InNbO₄(11-1)", "family": "metals on semiconductors and insulators", "design": {"substrate": "InNbO4", "film": "CuMnAs", "fit": 1}, "method": "One abrupt interface between two stoichiometric slabs in vacuum, at 0 K, with the film strained to the substrate. Indices are on the axes of each space group's standard setting. Each crystal was relaxed beforehand in r²SCAN+rVV10 in VASP. The learned potential PET-MAD ranked its faces and endings, and with D3 chose the arrangement, and but for magnetic metals and some other magnets set the film's thinning and inner displacements and each slab's far face, which DFT holds as they are. r²SCAN+rVV10 in our DFT code (PAW, 480 eV, dipole correction) relaxed up to 6 Å on each side of the interface, and the same atoms of each slab alone, for up to three pairs of endings. The values are those of the pair with the highest work of separation less the cost of its two cuts, which is the potential's less what the bare slabs gain in DFT. Band edges are those of the unstrained bulk crystals in HSE06, plus any spin–orbit shift from r²SCAN in VASP, lined up by the atoms' potentials in each slab's middle, and followed to the interface along any field there.", "check_against_measurements": {"summary": "The barriers were compared with published measurements on 249 pairs, whatever face was measured and with a pair's two barriers related by its measured gap, and were 0.45 eV off for electrons and 0.53 for holes (root mean square), with the largest misses on wide gaps. Their differences between two substrates under one metal beat predicting none, though for electrons only narrowly without the gaps of over 5 eV, but those between two metals on one substrate didn't: they were 0.44 eV off against 0.38, though 70% of those measured at 0.2 eV or more had the right sign. The works were compared with those of 62 pairs, mostly from liquid drops on ceramics or glass and then raised by 28% (the median by which the solid metals' calculated surface energies exceed their liquids' measured surface tensions), and were 0.76 J/m² too high on average, most of all on nitrides, SiC and diamond, and their differences were worse than predicting none (1.04 against 0.54 J/m²). The dipole is unchecked. Where two metals' barriers were calculated to differ by 0.65 eV or more, the measured difference was typically a third of that, so a ranking of metals is the calculation's, and may not hold in real contacts. The 25 electron barriers that were calculated at 0.6 eV or less, with 1.5 eV or more for holes, were 0.5 eV too low on average. About a fifth of the library was added after this comparison: most of its magnets, ordered alloys and semimetals, every crystal of over 24 atoms, and those with Pr, Nd or a noble gas. Eleven electron barriers with those metals, seven of them Cr's, were then 0.77 eV off, or 0.43 without Cr on BN, which was 2.2 eV too low. Three more were stopped unfinished.", "properties": {"electron barrier": {"bar": "missed, with an error in a change of substrate of 0.63 eV, against a bar of 0.40 and 1.31 for predicting no change", "least_change_taken_as_resolved": "0.65 eV"}, "hole barrier": {"bar": "missed, with an error in a change of substrate of 0.80 eV, against a bar of 0.40 and 1.71 for predicting no change", "least_change_taken_as_resolved": "0.8 eV"}}, "failed": {"a barrier's change between two metals on one substrate": "an error of 0.44 eV, against a bar of 0.40 and 0.38 for predicting no change", "work of separation": "an error in a change of 1.04 J/m², against a bar of 0.45 and 0.54 for predicting no change"}}, "known_limit": "Against measurements of liquid metals on crystals with a gap, this method's works of separation did worse than predicting no change. They are those of ideal, clean faces, and can be many times the measured ones, above all on diamond, SiC and nitrides.", "warnings": ["r²SCAN often makes a magnetic metal's moments too large, as it may CuMnAs's.", "Nothing tests how far the two crystals would react in time, or whether this interface could be grown. Other faces, endings or oxygen contents can give very different values."], "caution": "Some of these results are doubtful; see the notes after them.", "substrate": {"formula": "InNbO4", "space_group": "P2/c", "lattice_lengths_A": [4.849, 5.783, 5.146], "face": "(11-1)", "cells_in_the_ending": 1, "outer_planes_before_relaxing": "O₂, O at 0.4 Å, InNbO₂ at 1.0 Å, InNb at 1.4 Å", "on_the_relaxed_bare_face": "each element's outermost atom lies at a depth of 0.0 Å for O, 0.8 Å for In and 0.9 Å for Nb", "hse06_gap_eV": 4.87, "r2scan_rvv10_gap_without_spin_orbit_coupling_eV": 3.82, "spin_orbit_coupling_included": true, "bare_ionisation_energy_eV": 8.46, "bare_electron_affinity_eV": 3.59}, "film": {"formula": "CuMnAs", "space_group": "P4/nmm", "lattice_lengths_A": [3.777, 3.777, 6.269], "face": "(100)", "cells_in_the_ending": 1, "outer_planes_before_relaxing": "CuMnAs, CuMnAs at 1.9 Å", "on_the_relaxed_bare_face": "each element's outermost atom lies at a depth of 0.0 Å for As, 0.3 Å for Cu and 0.4 Å for Mn", "space_group_note": "The group is that without the spins. The cell was relaxed in a magnetic order of lower symmetry.", "note": "The lattice lengths are the unstrained crystal's, and the bare levels the strained film's.", "bare_work_function_eV": 4.33}, "fit": "2 cells of CuMnAs(100) on 1 of InNbO₄(11-1), with [01-1] along [101], in 47.6 Å² and 114 atoms; the film is strained by +5.0% and −4.2% in the plane and −0.4% along its normal", "values": {"electron_barrier_eV": 0.69, "hole_barrier_eV": 4.18, "work_of_separation_J_per_m2": 1.69, "shortest_distance_across_A": 2.04, "interface_dipole_eV": 0.05}, "standard_errors": {}, "definitions": {"electron_barrier_eV": "The substrate's conduction edge less the Fermi level.", "hole_barrier_eV": "The Fermi level less the substrate's valence edge.", "work_of_separation_J_per_m2": "The energy to part the interface into two relaxed slabs, with the film still strained.", "shortest_distance_across_A": "The shortest distance between an atom of the substrate and one of the film.", "interface_dipole_eV": "How far joining raises the film's levels against the substrate's, from where a common vacuum level puts them."}, "search": ["the learned potential PET-MAD, with D3's dispersion, relaxed 32 placings, and has a work of separation of 2.15 J/m² for this one", "InNbO₄ ends, before relaxing and in one cell of its face, in O₂, O at 0.4 Å, InNbO₂ at 1.0 Å, InNb at 1.4 Å", "CuMnAs ends, before relaxing and in one cell of its face, in CuMnAs, CuMnAs at 1.9 Å", "the potential has no spin, and was given Ti in place of Mn", "in the search, magnetic CuMnAs kept its bulk's structure throughout"], "other_endings": [], "bonding": "shortest distance across 2.04 Å (Mn–O, the film's atom first); contacts within 1.17 times their covalent radii and 0.7 Å of both atoms' shortest: Mn–O 8.4 per nm² at 2.04–2.10 Å, As–In 4.2 per nm² at 2.63–2.70 Å", "magnetism": ["bulk CuMnAs is antiferromagnetic, with 4.0 µB on Mn, which came lowest from 8 collinear starts in VASP's r²SCAN before it was relaxed, by 18 meV for each magnetic atom; longer and non-collinear orders weren't tried, and the real crystal's may differ", "in our DFT code's spheres, which differ from VASP's, its magnetic atoms nearest the interface have 3.8 to 3.9 µB on Mn, against 4.1 µB on Mn at the bare face; inside the slab they have 3.9 µB on Mn", "CuMnAs's cells are counted as magnetic ones, and its slab's moments needn't cancel", "with spins started as in the bulk, the joined cell has −10.0 µB, and its parts −9.8"], "moments_of_the_structures_atoms_bohr_magnetons": [-0.0, 0.0, -0.0, -0.0, -0.0, -0.0, -0.0, -0.0, -0.0, -0.0, -0.0, -0.0, -0.0, -0.0, 0.0, 0.0, 0.0, -0.0, -0.0, 0.0, 0.0, 0.0, -0.0, 0.0, 0.0, 0.0, -0.0, 0.0, 0.0, 0.0, 0.0, 0.0, 0.0, -0.0, 0.0, -0.0, 0.0, 0.0, 0.0, 0.0, 0.0, 0.0, 0.0, -0.0, 0.0, 0.0, -0.0, 0.0, 0.0, -0.0, -0.0, 0.0, -0.0, -0.0, -0.0, -0.0, 0.0, 0.0, -0.0, 0.0, -0.0, -0.0, -0.0, -0.02, 0.0, 0.0, -0.0, 0.01, -0.02, -0.02, -0.07, -0.04, -4.1, -0.02, -0.03, 3.87, -0.01, -0.02, -3.91, -0.0, 0.01, 3.91, -0.0, -0.02, -3.95, -0.0, 0.01, 3.93, -0.0, -0.01, -3.77, 0.0, 0.01, -4.1, -0.02, -0.03, 3.87, -0.01, -0.02, -3.9, -0.0, 0.01, 3.91, -0.01, -0.02, -3.92, 0.0, 0.01, 3.94, 0.0, -0.01, -3.88, -0.0, 0.02], "structure": {"cell_A": [[7.008, 0.0, 0.0], [3.292, 6.792, 0.0], [0.0, 0.0, 44.8]], "symbols": "O O O Nb In O O In Nb O O O O O O Nb In O O In Nb O O O O O O Nb In O O In Nb O O O O O O Nb In O O In Nb O O O O O O Nb In O O In Nb O O O O O O Nb In O O In Nb O O O Mn Cu As Mn Cu As Mn Cu As Mn Cu As Mn Cu As Mn Cu As Mn Cu As Mn Cu As Mn Cu As Mn Cu As Mn Cu As Mn Cu As Mn Cu As Mn Cu As", "substrate_atoms": 72, "positions_from_the_learned_potential_A": [[1.98, 0.88, 7.23], [4.65, 0.94, 7.34], [7.06, 2.97, 7.46], [6.76, 6.6, 8.18], [5.08, 2.92, 8.05], [3.01, 3.46, 8.03], [5.28, 5.14, 8.05], [3.29, 5.56, 8.59], [1.47, 2.26, 8.34], [8.17, 5.49, 8.92], [7.16, 0.76, 9.25], [2.97, 0.9, 9.58], [5.29, 2.72, 10.16], [8.08, 2.82, 10.29], [3.44, 4.84, 10.62], [6.75, 1.39, 11.08], [8.35, 4.74, 11.09], [6.28, 5.28, 11.23], [5.33, 0.17, 11.37], [3.25, 0.68, 11.62], [4.88, 4.05, 11.56], [1.13, 0.58, 12.07], [3.44, 2.64, 12.31], [6.27, 2.74, 12.48], [8.59, 4.57, 13.22], [4.41, 4.67, 13.38], [6.73, 6.74, 13.63], [3.0, 3.24, 14.15], [4.64, 6.62, 14.16], [6.27, 0.35, 14.29], [1.58, 2.04, 14.44], [6.5, 2.55, 14.57], [8.15, 5.93, 14.58], [4.41, 2.44, 15.09], [6.74, 4.5, 15.35], [2.55, 4.6, 15.51], [4.88, 6.44, 16.25], [7.7, 6.54, 16.41], [6.73, 1.81, 16.67], [6.29, 5.11, 17.18], [4.64, 1.7, 17.19], [2.56, 2.21, 17.32], [4.87, 3.9, 17.47], [2.79, 4.42, 17.6], [1.14, 1.01, 17.61], [7.71, 4.31, 18.12], [10.03, 6.37, 18.38], [5.84, 6.47, 18.54], [4.85, 1.52, 19.28], [7.73, 1.59, 19.48], [3.01, 3.67, 19.74], [6.31, 0.16, 20.21], [7.92, 3.57, 20.16], [5.86, 4.11, 20.36], [8.15, 5.77, 20.6], [6.06, 6.3, 20.59], [4.47, 2.88, 20.62], [4.01, 6.15, 21.18], [3.1, 1.41, 21.49], [5.88, 1.59, 21.48], [8.2, 3.41, 22.29], [4.05, 3.47, 22.56], [6.28, 5.59, 22.77], [2.55, 2.07, 23.21], [4.24, 5.49, 23.35], [9.2, 6.22, 23.31], [1.13, 0.91, 23.48], [6.07, 1.79, 23.59], [7.89, 4.97, 23.47], [3.53, 1.3, 24.69], [7.53, 5.37, 25.34], [2.1, 3.56, 24.55], [8.38, 3.66, 37.57], [4.05, 3.11, 37.57], [6.33, 2.31, 37.57], [0.65, 0.87, 35.69], [3.12, 4.81, 35.69], [2.69, 2.22, 35.69], [8.38, 3.66, 33.81], [4.05, 3.11, 33.81], [6.33, 2.31, 33.81], [0.65, 0.87, 31.93], [3.12, 4.81, 31.93], [2.69, 2.22, 31.93], [8.38, 3.66, 30.05], [4.05, 3.11, 30.05], [6.33, 2.31, 30.05], [0.65, 0.87, 28.17], [3.12, 4.81, 28.17], [2.69, 2.22, 28.17], [8.38, 3.66, 26.29], [4.05, 3.11, 26.29], [6.33, 2.31, 26.29], [3.23, 0.26, 37.57], [9.2, 6.51, 37.57], [4.48, 5.71, 37.57], [5.8, 4.27, 35.69], [4.97, 1.42, 35.69], [7.84, 5.61, 35.69], [3.23, 0.26, 33.81], [9.2, 6.51, 33.81], [4.48, 5.71, 33.81], [5.8, 4.27, 31.93], [4.97, 1.42, 31.93], [7.84, 5.61, 31.93], [3.23, 0.26, 30.05], [9.2, 6.51, 30.05], [4.48, 5.71, 30.05], [5.8, 4.27, 28.17], [4.97, 1.42, 28.17], [7.84, 5.61, 28.17], [3.23, 0.26, 26.29], [9.2, 6.51, 26.29], [4.48, 5.71, 26.29]], "relaxed_positions_A": [[1.98, 0.88, 7.23], [4.65, 0.94, 7.34], [7.06, 2.97, 7.46], [6.76, 6.6, 8.18], [5.08, 2.92, 8.05], [3.01, 3.46, 8.03], [5.28, 5.14, 8.05], [3.29, 5.56, 8.59], [1.47, 2.26, 8.34], [8.17, 5.49, 8.92], [7.16, 0.76, 9.25], [2.97, 0.9, 9.58], [5.29, 2.72, 10.16], [8.08, 2.82, 10.29], [3.44, 4.84, 10.62], [6.75, 1.39, 11.08], [8.35, 4.74, 11.09], [6.28, 5.28, 11.23], [5.33, 0.17, 11.37], [3.25, 0.68, 11.62], [4.88, 4.05, 11.56], [1.13, 0.58, 12.07], [3.44, 2.64, 12.31], [6.27, 2.74, 12.48], [8.59, 4.57, 13.22], [4.41, 4.67, 13.38], [6.73, 6.74, 13.63], [3.0, 3.24, 14.15], [4.64, 6.62, 14.16], [6.27, 0.35, 14.29], [1.58, 2.04, 14.44], [6.5, 2.55, 14.57], [8.15, 5.93, 14.58], [4.41, 2.44, 15.09], [6.74, 4.5, 15.35], [2.55, 4.6, 15.51], [4.88, 6.44, 16.25], [7.7, 6.54, 16.41], [6.73, 1.81, 16.67], [6.29, 5.11, 17.18], [4.64, 1.7, 17.19], [2.56, 2.21, 17.32], [4.87, 3.9, 17.47], [2.79, 4.42, 17.6], [1.14, 1.01, 17.61], [7.71, 4.31, 18.12], [10.03, 6.37, 18.38], [5.84, 6.47, 18.54], [4.88, 1.54, 19.29], [7.72, 1.61, 19.44], [3.0, 3.7, 19.71], [6.31, 0.19, 20.23], [7.91, 3.57, 20.18], [5.84, 4.11, 20.32], [8.16, 5.79, 20.55], [6.06, 6.32, 20.63], [4.44, 2.9, 20.65], [4.0, 6.18, 21.17], [3.05, 1.47, 21.43], [5.86, 1.59, 21.56], [8.13, 3.39, 22.26], [4.09, 3.49, 22.54], [6.3, 5.56, 22.7], [2.56, 2.08, 23.24], [4.29, 5.48, 23.41], [9.24, 6.18, 23.27], [1.14, 0.93, 23.53], [6.01, 1.54, 23.66], [7.9, 4.93, 23.46], [3.79, 1.22, 24.38], [7.37, 5.22, 25.22], [2.11, 3.53, 24.51], [8.37, 3.67, 37.53], [4.04, 3.12, 37.53], [6.33, 2.32, 37.53], [0.64, 0.88, 35.65], [3.11, 4.82, 35.65], [2.68, 2.22, 35.65], [8.37, 3.67, 33.77], [4.04, 3.12, 33.77], [6.33, 2.32, 33.77], [0.64, 0.88, 31.89], [3.11, 4.82, 31.89], [2.68, 2.22, 31.89], [8.37, 3.68, 30.01], [4.03, 3.14, 30.0], [6.33, 2.29, 29.97], [0.69, 0.82, 28.11], [3.1, 4.78, 28.15], [2.68, 2.23, 28.07], [8.32, 3.74, 26.37], [4.15, 3.2, 26.43], [6.32, 2.2, 26.19], [3.22, 0.27, 37.53], [9.19, 6.52, 37.53], [4.47, 5.72, 37.53], [5.79, 4.28, 35.65], [4.97, 1.42, 35.65], [7.83, 5.62, 35.65], [3.22, 0.27, 33.77], [9.19, 6.52, 33.77], [4.47, 5.72, 33.77], [5.79, 4.28, 31.89], [4.97, 1.42, 31.89], [7.83, 5.62, 31.89], [3.21, 0.31, 30.03], [9.21, 6.57, 30.04], [4.48, 5.68, 29.98], [5.8, 4.25, 28.1], [4.96, 1.39, 28.13], [7.8, 5.67, 28.23], [3.31, 0.15, 26.1], [9.3, 6.57, 26.53], [4.41, 5.59, 26.1]], "largest_force_eV_per_A": 0.077}, "notes_on_the_results": {"warnings": ["The joined cell has rearranged, moving an atom of O in InNbO₄ by 2.3 Å, and another search could end elsewhere.", "The crystals have begun to react or mix, and the values include that. These atoms have lost at least half of their shortest bonds to their own crystal, and are bonded to the other: 1 O of InNbO₄ (from In to Mn)."]}, "run_times": ["structure search with the learned potential PET-MAD and D3 (114 atoms): 316 s on 16 vCPUs (AMD EPYC).", "r²SCAN+rVV10 potentials and edges of a bulk crystal in our DFT code (12 atoms): 7 s on 16 vCPUs (AMD EPYC).", "HSE06 band edges of a bulk crystal in our DFT code (12 atoms): 10 s on 16 vCPUs (AMD EPYC).", "r²SCAN+rVV10 relaxation of a slab in our DFT code, 3 runs (42 to 114 atoms): 101 to 3,908 s each on 16 vCPUs (AMD EPYC, Intel Xeon).", "r²SCAN+rVV10 single point of a slab in our DFT code (114 atoms): 442 s on 60 vCPUs (Intel Xeon).", "r²SCAN+rVV10 single point of a slab in our DFT code, 2 runs (42 to 72 atoms): 113 to 142 s each on 16 vCPUs (AMD EPYC)."]}